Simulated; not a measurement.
{"series": "Core-level shifts of Te in zinc-blende GaSb", "what_changes": "its site, its partner and the charge", "about": "These values are gathered from the members' own records, and the series may have further members that aren't given here. A pair of members is compared in the methods that have both. The methods disagree on it if two put it in opposite orders, each by more than any stated margin, and it's otherwise too close to tell if one is within that margin. Signs are counted likewise. A percentage is null where the mean size is within the margin. Agreement between methods doesn't show that they're right.", "quantities": [{"quantity": "its Te 3d shift, against the line of Te_Sb(+1) in the same crystal, in eV", "methods_and_checks": ["Each is a ΔSCF shift in VASP, with a whole core hole, on r²SCAN's structure in a cell of 216 sites, and is positive for a higher binding energy. A small v is a vacancy. This method missed its lab check: r²SCAN's shifts of hosts' atoms were a mean 56% off those measured for the same bonds at surfaces, at interfaces and in films, mostly too large at charged defects and too small at neutral ones, and its shifts of guests were 89% off. That of Si–H in silicon had the wrong sign, and no metal's line was checked. With one k-point, atoms that should be alike beside a deep defect in silicon can differ in their places and shifts, and the most shifted of them is the one given. This host's narrow gap probably gives it the same error."], "members": [{"member": "Be_Ga–Te_Sb(0)", "note": "The Te has 1 Be at 2.56 Å and 3 Ga at 2.75 Å. With the hole the far atoms feel only part of the charge that they do of a hole in the perfect crystal (65% in PBEsol). So some charge may have fallen towards that hole, or another final state may lie close by, and this shift is less sure.", "r²SCAN": -0.24, "HSE06": -0.25, "PBEsol": -0.22}, {"member": "Ga_Sb–Te_Sb(-1)", "note": "The Te has 4 Ga at 2.73 to 2.85 Å.", "r²SCAN": -0.47, "HSE06": -0.48, "PBEsol": -0.44}, {"member": "Si_Sb–Te_Sb(0)", "note": "The Te has 4 Ga at 2.75 to 2.82 Å.", "r²SCAN": -0.24, "PBEsol": -0.22}, {"member": "Te_Sb–v_Ga(-2)", "note": "The Te has 3 Ga at 2.69 Å.", "r²SCAN": -0.99, "HSE06": -1.01, "PBEsol": -0.91}], "agreement": {"margin": 0.1, "all methods": {"on_each_member's_sign": {"agree": 4, "disagree": 0}, "on_each_pair's_order": {"agree": 5, "disagree": 0, "too_close_to_tell": 1}}, "PBEsol against r²SCAN": {"on_each_member's_sign": {"agree": 4, "disagree": 0}, "on_each_pair's_order": {"agree": 5, "disagree": 0, "too_close_to_tell": 1}, "mean_difference": 0.0375, "mean_absolute_difference_as_percent_of_the_mean_size": 7.7, "mean_absolute_difference_in_changes_between_members_as_percent_of_their_mean_size": 7.7}, "HSE06 against r²SCAN": {"on_each_member's_sign": {"agree": 3, "disagree": 0}, "on_each_pair's_order": {"agree": 3, "disagree": 0}, "mean_difference": -0.0133, "mean_absolute_difference_as_percent_of_the_mean_size": 2.4, "mean_absolute_difference_in_changes_between_members_as_percent_of_their_mean_size": 1.3}}}]}